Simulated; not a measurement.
{"formula": "LiCmW2O8", "space_group": "P-1", "property": "magnetic ordering temperature, exchange couplings and magnons", "method": {"name": "r²SCAN fit to collinear orders' energies, with a classical Monte Carlo", "program": "The DFT code and UppASD 6.0.2", "known_error": "Our tests had too few crystals with such spins to give its error."}, "notes": ["These values belong to the calculated collinear order, which may well not be the real one, and another order would have others.", "The couplings are from the energies of collinear orders, with the relaxed crystal held. 25 runs were made, in cells of up to 48 atoms. The k-meshes have 18 to 36 points.", "The Curie–Weiss temperature is much rougher than an ordering temperature, and can have the wrong sign where couplings compete.", "With the same couplings, quantum spins S would have mean-field and Curie–Weiss temperatures (S + 1)/S times as large as these classical ones.", "The remaining notes are on the crystal's structure and ground state.", "Nearly all the compounds of Cm from which the hull is built are copies of like elements' compounds, so a missing competing phase is likelier than usual.", "In a wide-gap oxide of Ti, V, Nb, Ta, Mo or W, the gap in r²SCAN is typically 0 to 15% below the measured edge of absorption, by our tests.", "With spin–orbit coupling a gap in r²SCAN is usually too narrow, so it needn't be nearer the real one than the gap without.", "r²SCAN can choose the wrong magnetic order, or give one to a crystal that really has none."], "caution": "Some of these results are doubtful; see the notes after them.", "values": {"neel_temperature_K": null}, "structure": {"cell": {"a": 7.064, "b": 7.337, "c": 7.453, "alpha": 114.5, "beta": 115.31, "gamma": 91.19}, "sites": [["Li", "2i", 0.2463, 0.3278, 0.499], ["Cm", "2i", 0.3192, 0.7127, 0.0409], ["W", "2i", 0.1448, 0.1013, 0.789], ["W", "2i", 0.2426, 0.7051, 0.4727], ["O", "2i", 0.0151, 0.1725, 0.4877], ["O", "2i", 0.052, 0.4641, 0.2507], ["O", "2i", 0.1145, 0.8285, 0.2388], ["O", "2i", 0.2106, 0.0108, 0.9867], ["O", "2i", 0.3207, 0.6364, 0.6936], ["O", "2i", 0.3198, 0.3575, 0.935], ["O", "2i", 0.3628, 0.0093, 0.6969], ["O", "2i", 0.4584, 0.6935, 0.4047]], "relaxed_in": "r²SCAN", "starting_structure": "a guess, made by putting other elements into another crystal's structure, with its cell estimated from like compounds, by learned potentials and a fit to DFT's volumes"}, "ground_state": {"method": "r²SCAN", "program": "dft", "energy_above_hull_meV_per_atom": 0, "magnetic_order": "antiferromagnetic"}, "notes_on_the_results": {"notes": ["Because of the f moments of Cm, none of the figures below is given as a value.", "They are fitted to E = −Σ J e·e over pairs of unit vectors, so a positive J favours parallel spins. There are 13 couplings, out to 8.2 Å, which take in those of longer bonds. Of the couplings, 6 are too small to tell from none, and taken as none. The fit misses the energies by 0.02 meV per spin, where those energies span 0.99 meV per spin. With only 7 of the couplings it misses by 0.06, so the others may be standing in for something else, and the results are rough. The spins are Cm 7.0 μB, by the orders' net moments. Spin–orbit coupling is left out, and the functional describes the f moments of Cm badly, so what follows may be far from the truth.", "The chief couplings in meV, each with the first atom's number of such neighbours and how their spins lie: Cm–Cm −0.56 (1 at 4.09 Å, opposed), −0.07 (1 at 5.09 Å, opposed), −0.10 (1 at 5.26 Å, opposed), −0.20 (1 at 6.52 Å, opposed), −0.04 (2 at 7.34 Å, parallel), −0.02 (2 at 7.45 Å, parallel), −0.04 (2 at 8.17 Å, parallel).", "All of one atom's couplings add up to: Cm +0.71 meV. In such a sum each counts as positive where it favours this order. In the model, parallel spins lie 0.92 meV per spin above this order, with the structure held.", "Cooled in UppASD, the model ends in another collinear order, 0.07 meV per spin below this order. That gain is 16.7% of the cooled state's energy. In that state the Cm–Cm pairs at 5.26 Å that are opposed in this order have a mean cosine of +1.00, and the Cm–Cm pairs at 7.34 Å that are parallel in this order have a mean cosine of −1.00.", "In a classical Monte Carlo (UppASD) the cooled state orders at 1.1 K, against 3.3 K in mean field. That state isn't the collinear order that was calculated. The Curie–Weiss temperature is −4.4 K for these classical spins."]}, "run_times": {"this_property": ["r²SCAN single point, 25 runs (spin-polarised): from 24 s to 1.9 min (both of those: 48 atoms, 18 k-points) on 16 vCPUs, summing to 25 min.", "UppASD, classical Heisenberg Monte Carlo temperature scan with the model's ground state (2 spins and 10 couplings per cell, supercells of some thousands of spins): 25 s on 16 vCPUs (AMD EPYC).", "Together these used 6.8 vCPU-hours."]}}